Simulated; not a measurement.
{"series": "Wet etching by OH⁻, with 3 further water molecules: Si–NHSiH₃, with OH or F on the centre", "what_changes": "the number of F groups on the centre", "about": "These values are gathered from the members' own records, and the series may have further members that aren't given here. A pair of members is compared in the methods that have both. The methods disagree on it if two put it in opposite orders, each by more than any stated margin, and it's otherwise too close to tell if one is within that margin. Signs are counted likewise. A percentage is null where the mean size is within the margin. Agreement between methods doesn't show that they're right.", "quantities": [{"quantity": "the free-energy barrier at 25 °C, in kJ/mol, as the largest rise from the separate reactants, their complex or an intermediate", "methods_and_checks": ["Each cluster is a free molecule, whose name gives the bond that breaks after a dash, or as atoms 1 and 2 of its SMILES, and one step's rate isn't a film's etch rate. The functionals' values are def2-TZVPD single points by PySCF 2.15.1, in SMD water unless another continuum is named, on B3LYP-D4's structures, which a learned potential proposed, and with B3LYP-D4's vibrations. Any CCSD(T) is Psi4 1.11's DLPNO, with MP2's correction to the basis limit and ωB97M-V's solvation. The separate reactants are the cluster alone, and the etchant with its waters, each at 1 mol/L but for water, which is pure. Every method's barrier is along the path whose top is the lowest found by ωB97M-V, though it may start from a minimum beside that path, and every method's highest free energy is on that same path, which needn't be the lowest by the other methods. These calculations missed their check against measurements. ωB97M-V's barriers are 13 kJ/mol (17%) off on average for molecules in water, and order 49 of 53 clearly different pairs rightly, but its differences are about as far off as the measured ones are large. Against films' etch rates it's 27 kJ/mol (30%) off for Si, Ge and their compounds, and 44 (54%) too low for metals' oxides. It orders only 24 of 35 clear pairs of films rightly, and wrongly makes nitride faster than silica in dilute HF, and Ge slower than Si in H₂O₂.", "Water's own path also runs in such a bath, so a barrier above water's doesn't mean that this etchant slows the step."], "members": [{"member": "Si(OH)₃–NHSiH₃", "note": "Associative.", "ωB97M-V": 56.9, "PBE0-D3(BJ)": 59.8, "r²SCAN-D4": 52.4, "LC-ωPBE-D3(BJ)": 55.4, "CCSD(T)": 60.0, "ωB97M-V in C-PCM": 58.8}, {"member": "Si(OH)₂F–NHSiH₃", "note": "Associative.", "ωB97M-V": 49.7, "PBE0-D3(BJ)": 54.8, "r²SCAN-D4": 49.8, "LC-ωPBE-D3(BJ)": 51.8, "CCSD(T)": 54.6, "ωB97M-V in C-PCM": 42.1}, {"member": "SiF₃–NHSiH₃", "note": "Associative.", "ωB97M-V": 64.4, "PBE0-D3(BJ)": 54.5, "r²SCAN-D4": 49.5, "LC-ωPBE-D3(BJ)": 58.1, "CCSD(T)": 66.5, "ωB97M-V in C-PCM": 61.2}], "agreement": {"margin": 4.0, "all methods": {"on_each_member's_sign": {"agree": 3, "disagree": 0}, "on_each_pair's_order": {"agree": 0, "disagree": 1, "too_close_to_tell": 2}}, "PBE0-D3(BJ) against ωB97M-V": {"on_each_member's_sign": {"agree": 3, "disagree": 0}, "on_each_pair's_order": {"agree": 1, "disagree": 1, "too_close_to_tell": 1}, "mean_difference": -0.633, "mean_absolute_difference_as_percent_of_the_mean_size": 10.5, "mean_absolute_difference_in_changes_between_members_as_percent_of_their_mean_size": 102.0}, "r²SCAN-D4 against ωB97M-V": {"on_each_member's_sign": {"agree": 3, "disagree": 0}, "on_each_pair's_order": {"agree": 0, "disagree": 0, "too_close_to_tell": 3}, "mean_difference": -6.43, "mean_absolute_difference_as_percent_of_the_mean_size": 11.4, "mean_absolute_difference_in_changes_between_members_as_percent_of_their_mean_size": 102.0}, "LC-ωPBE-D3(BJ) against ωB97M-V": {"on_each_member's_sign": {"agree": 3, "disagree": 0}, "on_each_pair's_order": {"agree": 1, "disagree": 0, "too_close_to_tell": 2}, "mean_difference": -1.9, "mean_absolute_difference_as_percent_of_the_mean_size": 5.8, "mean_absolute_difference_in_changes_between_members_as_percent_of_their_mean_size": 57.1}, "CCSD(T) against ωB97M-V": {"on_each_member's_sign": {"agree": 3, "disagree": 0}, "on_each_pair's_order": {"agree": 3, "disagree": 0}, "mean_difference": 3.37, "mean_absolute_difference_as_percent_of_the_mean_size": 5.9, "mean_absolute_difference_in_changes_between_members_as_percent_of_their_mean_size": 19.0}, "ωB97M-V in C-PCM against ωB97M-V": {"on_each_member's_sign": {"agree": 3, "disagree": 0}, "on_each_pair's_order": {"agree": 2, "disagree": 0, "too_close_to_tell": 1}, "mean_difference": -2.97, "mean_absolute_difference_as_percent_of_the_mean_size": 7.4, "mean_absolute_difference_in_changes_between_members_as_percent_of_their_mean_size": 64.6}}}, {"quantity": "the path's highest free energy above the separate reactants at 25 °C, in kJ/mol", "methods_and_checks": ["Each cluster is a free molecule, whose name gives the bond that breaks after a dash, or as atoms 1 and 2 of its SMILES, and one step's rate isn't a film's etch rate. The functionals' values are def2-TZVPD single points by PySCF 2.15.1, in SMD water unless another continuum is named, on B3LYP-D4's structures, which a learned potential proposed, and with B3LYP-D4's vibrations. Any CCSD(T) is Psi4 1.11's DLPNO, with MP2's correction to the basis limit and ωB97M-V's solvation. The separate reactants are the cluster alone, and the etchant with its waters, each at 1 mol/L but for water, which is pure. Every method's barrier is along the path whose top is the lowest found by ωB97M-V, though it may start from a minimum beside that path, and every method's highest free energy is on that same path, which needn't be the lowest by the other methods. These calculations missed their check against measurements. ωB97M-V's barriers are 13 kJ/mol (17%) off on average for molecules in water, and order 49 of 53 clearly different pairs rightly, but its differences are about as far off as the measured ones are large. Against films' etch rates it's 27 kJ/mol (30%) off for Si, Ge and their compounds, and 44 (54%) too low for metals' oxides. It orders only 24 of 35 clear pairs of films rightly, and wrongly makes nitride faster than silica in dilute HF, and Ge slower than Si in H₂O₂.", "Water's own path also runs in such a bath, so a barrier above water's doesn't mean that this etchant slows the step."], "members": [{"member": "Si(OH)₃–NHSiH₃", "ωB97M-V": 46.2, "PBE0-D3(BJ)": 45.8, "r²SCAN-D4": 35.6, "LC-ωPBE-D3(BJ)": 49.3, "CCSD(T)": 50.0, "ωB97M-V in C-PCM": 45.4}, {"member": "Si(OH)₂F–NHSiH₃", "ωB97M-V": 30.1, "PBE0-D3(BJ)": 32.6, "r²SCAN-D4": 24.7, "LC-ωPBE-D3(BJ)": 37.1, "CCSD(T)": 36.6, "ωB97M-V in C-PCM": 19.2}, {"member": "SiF₃–NHSiH₃", "ωB97M-V": 34.0, "PBE0-D3(BJ)": 36.1, "r²SCAN-D4": 29.0, "LC-ωPBE-D3(BJ)": 41.0, "CCSD(T)": 37.4, "ωB97M-V in C-PCM": 27.2}], "agreement": {"margin": 4.0, "all methods": {"on_each_member's_sign": {"agree": 3, "disagree": 0}, "on_each_pair's_order": {"agree": 2, "disagree": 0, "too_close_to_tell": 1}}, "PBE0-D3(BJ) against ωB97M-V": {"on_each_member's_sign": {"agree": 3, "disagree": 0}, "on_each_pair's_order": {"agree": 2, "disagree": 0, "too_close_to_tell": 1}, "mean_difference": 1.4, "mean_absolute_difference_as_percent_of_the_mean_size": 4.5, "mean_absolute_difference_in_changes_between_members_as_percent_of_their_mean_size": 18.0}, "r²SCAN-D4 against ωB97M-V": {"on_each_member's_sign": {"agree": 3, "disagree": 0}, "on_each_pair's_order": {"agree": 2, "disagree": 0, "too_close_to_tell": 1}, "mean_difference": -7.0, "mean_absolute_difference_as_percent_of_the_mean_size": 19.0, "mean_absolute_difference_in_changes_between_members_as_percent_of_their_mean_size": 34.8}, "LC-ωPBE-D3(BJ) against ωB97M-V": {"on_each_member's_sign": {"agree": 3, "disagree": 0}, "on_each_pair's_order": {"agree": 2, "disagree": 0, "too_close_to_tell": 1}, "mean_difference": 5.7, "mean_absolute_difference_as_percent_of_the_mean_size": 15.5, "mean_absolute_difference_in_changes_between_members_as_percent_of_their_mean_size": 24.2}, "CCSD(T) against ωB97M-V": {"on_each_member's_sign": {"agree": 3, "disagree": 0}, "on_each_pair's_order": {"agree": 2, "disagree": 0, "too_close_to_tell": 1}, "mean_difference": 4.57, "mean_absolute_difference_as_percent_of_the_mean_size": 12.4, "mean_absolute_difference_in_changes_between_members_as_percent_of_their_mean_size": 19.3}, "ωB97M-V in C-PCM against ωB97M-V": {"on_each_member's_sign": {"agree": 3, "disagree": 0}, "on_each_pair's_order": {"agree": 2, "disagree": 0, "too_close_to_tell": 1}, "mean_difference": -6.17, "mean_absolute_difference_as_percent_of_the_mean_size": 16.8, "mean_absolute_difference_in_changes_between_members_as_percent_of_their_mean_size": 62.7}}}]}